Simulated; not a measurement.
{"formula": "Cs2Sc7CCl18", "space_group": "R-3", "property": "orbital make-up of the electronic states", "method": {"name": "r²SCAN+rVV10, with Löwdin's projections of the states", "program": "our DFT code", "known_error": "In our tests on 61 crystals, our DFT code and VASP agreed within 0.05 eV on a centre and 1 point on a share nine times in ten, but another choice of orbitals often changes a share by 10 to 60% of itself, and typically moves a centre by 0.1 eV, or by 0.3 for an early metal's d and 0.7 for a metal's p."}, "notes": ["Our DFT code projects the states on free atoms' orbitals, made orthogonal by Löwdin's method, and our own script averages over energy, so counts and shares are approximate.", "A shell's centre is the mean energy of the middle 80% of its filled states, over all its element's atoms, and its marks are the means around their 10% and 90% points. Its count includes its share of the bonds, so a formally empty shell has one too.", "Energies are from the Fermi level, and states are counted down to −17 eV. A shell may have gaps between its marks, so its centre is a mean and needn't be a level. Weight in a distant band can pull a mark far out, and the centre too.", "Densities of states are of both spins, and are converged to about 5%, except beside narrow peaks and in dips. Those at the Fermi level are averaged over about 0.1 eV, so beside a steep edge they take in its tail.", "The empty d shell of Cs isn't projected on, though those of Ca, Sr and Ba are. So the other atoms' figures take in part of that weight, and can read up to about a fifth higher than they would beside one of those three.", "The rest of the states lies in shells that aren't named, such as most elements' outer s, or in no orbital, as between the atoms. Most metals' empty p shells aren't projected on, so their neighbours' counts and shares take in part of that weight.", "The d shell of Sc is wide enough to take in part of the neighbours' states, so its weight in the filled states and at the Fermi level can be too high.", "These states are calculated without spin–orbit coupling, which would split Cs 5p.", "The remaining notes are on the crystal's structure and ground state.", "Without a U, r²SCAN+rVV10 can turn an insulating oxide or halide with moments into a metal.", "r²SCAN+rVV10 can give a metal moments that are too large, or that the real one lacks, and can choose the wrong order."], "caution": "The crystal's structure or ground state is in some doubt; see the notes after the results.", "structure": {"cell": {"a": 9.481, "c": 26.078}, "sites": [["Cs", "6c", 0, 0, 0.277], ["Sc", "3a", 0, 0, 0], ["Sc", "18f", 0.0547, 0.2277, 0.5517], ["C", "3b", 0, 0, 0.5], ["Cl", "18f", 0.0324, 0.2304, 0.9447], ["Cl", "18f", 0.0439, 0.2463, 0.1679], ["Cl", "18f", 0.0553, 0.2358, 0.3897]], "relaxed_in": "r²SCAN+rVV10", "starting_structure": "a guess, made by putting other elements into another crystal's structure, and relaxing or resizing it with learned potentials"}, "values": {"filled_shells": {"Cs 5p": {"electrons_per_atom": 6.0, "centre_eV": -9.14, "lower_mark_eV": -9.2, "upper_mark_eV": -8.5}, "Sc 3d": {"electrons_per_atom": 1.5, "centre_eV": -4.78, "lower_mark_eV": null, "upper_mark_eV": -1.7}, "C 2p": {"electrons_per_atom": 3.6, "centre_eV": -2.86, "lower_mark_eV": -4.5, "upper_mark_eV": -2.7}, "Cl 3p": {"electrons_per_atom": 5.5, "centre_eV": -4.95, "lower_mark_eV": -6.2, "upper_mark_eV": -3.8}}, "states_at_the_fermi_level_per_eV_per_atom": 0.4, "mean_states_per_eV_per_atom_in_ranges_from_the_fermi_level": {"−1.5 to 0 eV": 0.023, "−0.3 to 0 eV": 0.12, "0 to 0.3 eV": 0.51, "0 to 1.5 eV": 0.4}, "shares_at_the_fermi_level_percent": {"Sc 3d": 90, "Cl 3p": 8, "the rest": 3}, "states_at_the_fermi_level_per_eV_per_atom_of_its_element": {"Sc 3d": 1.42, "C 2p": 0.001, "Cl 3p": 0.047}}, "ground_state": {"method": "r²SCAN+rVV10", "program": "our DFT code", "energy_above_hull_meV_per_atom": 0, "magnetic_order": "ferromagnetic", "kind_of_order_is_decided_in_this_method": false}, "notes_on_the_results": {"notes": ["Part of Sc 3d lies far down, among the s bands, which pull its lower mark down to −8.0 eV, so that isn't given as a value.", "Within 1.5 eV of the Fermi level the density of states, per eV and atom and averaged over about 0.1 eV, is highest (1.49) at the upper end of that range. Unaveraged, it is under 0.002, as in a gap or a very light band, from about −2.67 to −0.07 eV.", "The remaining notes are on the crystal's structure and ground state.", "The magnetic order is undecided, since a rougher run with opposed spins, which are slight within the atomic spheres, ended near or below parallel spins and wasn't followed up.", "The ground state's Fermi level lies less than 0.1 eV above a gap of about 2.6 eV, with 1 electron between them for every 28 atoms. A functional without exact exchange, or a high symmetry, can spread out a carrier that the real crystal traps."]}, "run_times": {"this_property": ["Our DFT code, r²SCAN+rVV10 single point with density of states (28 atoms, 5×5×5 k-mesh, 9×9×9 k-mesh for the density of states, spin-polarised): 5.1 min on 16 vCPUs (Intel Xeon)."]}}